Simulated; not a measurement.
{"formula": "Tm2GeAt2", "space_group": "P-3m1", "property": "band gap", "method": {"name": "HSE06, without phonons or spin–orbit coupling", "program": "our DFT code", "known_error": "We have no test on a narrow gap among heavy atoms with 4f electrons in the core, and in our tests on 56 compounds of Tl, Pb or Bi, HSE06 without spin–orbit coupling missed the measured gap by 0.5 eV on average, and was usually too wide."}, "notes": ["Real 4f levels can lie within the gap, and absorb light below it.", "The gap with spin–orbit coupling isn't calculated, since our PAW files with 4f electrons in the core are only scalar-relativistic.", "The remaining notes are on the crystal's structure and ground state.", "Nearly all the compounds of At from which the hull is built are copies of like elements' compounds, so a missing competing phase is likelier than usual.", "Tm is calculated as trivalent, with its 4f electrons held in the core, so their moment and levels are left out. Its PAW file is pslibrary's, regenerated with an added f projector that was set by agreement with VASP."], "caution": "Some of these results are doubtful; see the notes after them.", "structure": {"cell": {"a": 4.189, "c": 10.717}, "sites": [["Tm", "2d", "1/3", "2/3", 0.1391], ["Ge", "1a", 0, 0, 0], ["At", "2d", "1/3", "2/3", 0.666]], "relaxed_in": "r²SCAN+rVV10", "starting_structure": "a guess, made by putting other elements into another crystal's structure, with its cell estimated from like compounds, by learned potentials and a fit to DFT's volumes"}, "values": {"band_gap_eV": 0.49, "gap_type": "indirect", "valence_top_at": "Γ", "conduction_bottom_at": "M", "least_direct_gap_eV": 1.09, "least_direct_gap_at": "M", "band_gap_with_spin_orbit_eV": null}, "ground_state": {"method": "r²SCAN+rVV10", "program": "our DFT code", "energy_above_hull_meV_per_atom": 0, "band_gap_eV": 0.31, "magnetic_order_without_4f_moments": "none"}, "notes_on_the_results": {"notes": ["Spin–orbit coupling, which is left out, may narrow this gap, or close or invert one so narrow.", "The remaining notes are on the crystal's structure and ground state.", "Tm's empty 4f level may really lie below the conduction band, and narrow the gap. Spin–orbit coupling, left out unless a result names it, is strong in At. In our r²SCAN tests it raised four astatides' formation energies by 0.2 eV per At atom, lowered KAtF₄'s by as much, and narrowed the astatides' gaps by up to 0.9 eV.", "A further run in VASP shows that spin–orbit coupling may open, close or invert a gap in the ground state."]}, "run_times": {"this_property": ["Our DFT code, HSE06 single point with band energies (5 atoms, 144 k-points, bands at 2 k-points): 72 s on 16 vCPUs (Intel Xeon)."]}}